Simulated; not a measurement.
{"formula": "Y2GeRuO8", "space_group": "C2", "property": "effective masses", "method": {"name": "r²SCAN without spin–orbit coupling or phonons, as the bare bands' conductivity masses, averaged over each edge's carriers at 300 K", "program": "The DFT code and BoltzTraP2 26.3.1", "known_error": "We have no test on magnets or on bands as narrow as its electrons' and holes', whose masses depend strongly on the functional, and whose real carriers often hop as small polarons."}, "notes": ["A carrier's mass is the harmonic mean over directions.", "The distance to the next band is the least at one k-point, among the states within 0.1 eV of the edge.", "The moments are held in their order, which a real crystal may have lost at 300 K. Another order, even of nearly the same energy, can halve or double a heavy mass.", "The remaining notes are on the crystal's structure and ground state.", "r²SCAN can choose the wrong magnetic order, or give one to a crystal that really has none."], "caution": "Some of these results are doubtful; see the notes after them.", "values": {"electron_mass_mₑ": 3.7, "electron_masses_by_direction_mₑ": {"along a": 1.4, "along b": 14, "normal to the ab plane": 47}, "electron_density_of_states_mass_mₑ": 5.3, "effective_density_of_conduction_states_at_300_K_per_cm3": 3.1e+20, "distance_to_the_next_conduction_band_of_its_spin_eV": 0.16, "hole_mass_mₑ": 5.5, "hole_masses_by_direction_mₑ": {"at 7° from the normal to the ab plane": 2.5, "along b": 12, "at 7° from a": 14}, "hole_density_of_states_mass_mₑ": 5.1, "effective_density_of_valence_states_at_300_K_per_cm3": 2.9e+20, "distance_to_the_next_valence_band_of_its_spin_eV": 0.45}, "structure": {"cell": {"a": 6.92, "b": 11.075, "c": 4.92, "beta": 131.24}, "sites": [["Y", "2a", 0, 0, 0], ["Y", "2b", 0, 0.2653, 0.5], ["Ge", "2a", 0, 0.5118, 0], ["Ru", "2b", 0, 0.724, 0.5], ["O", "4c", 0.1434, 0.8337, 0.4064], ["O", "4c", 0.1571, 0.4247, 0.9], ["O", "4c", 0.2183, 0.5976, 0.4112], ["O", "4c", 0.2259, 0.1712, 0.0533]], "relaxed_in": "r²SCAN", "starting_structure": "a guess, made by putting other elements into another crystal's structure, and relaxing or resizing it with learned potentials"}, "ground_state": {"method": "r²SCAN", "program": "dft", "energy_above_hull_meV_per_atom": 18, "magnetic_order": "antiferromagnetic"}, "notes_on_the_results": {"notes": ["The gap of these bands, 0.64 eV, is well under HSE06's, 1.94, so their edges may be other states than the real ones, or have other shapes.", "The magnetic cell is twice as large as the crystal's primitive cell. That folds the bands, so the next band can be the same one, brought from another wavevector.", "The remaining notes are on the crystal's structure and ground state.", "Without a U, the gap in r²SCAN of a compound with moments on an open d shell can be several times too narrow.", "The ground state leaves out spin–orbit coupling, which is strong on Ru, and can change or remove the moments, and with them the order and any gap."]}, "run_times": {"this_property": ["r²SCAN single point with band energies, 5 runs (24 atoms, 360 k-points, spin-polarised): from 86 s (bands at 63 k-points) to 3.2 min (bands at 320 k-points) on 16 vCPUs (AMD EPYC), summing to 13 min.", "BoltzTraP2, band interpolation and Boltzmann transport (24 atoms, 6 bands, 568 irreducible k-points): 6 s on 4 vCPUs (Intel Xeon).", "Together these used 3.3 vCPU-hours."]}}